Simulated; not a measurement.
{"material": "P4/nmm NdOBr(001) on Pnnm FeP₂(101)", "family": "junctions of semiconductors and insulators", "design": {"substrate": "FeP2", "film": "NdOBr", "fit": 1}, "method": "One abrupt interface between two stoichiometric slabs in vacuum, at 0 K, with the film strained to the substrate. Indices are on the axes of each space group's standard setting. Each crystal was relaxed beforehand in r²SCAN+rVV10 in VASP. The learned potential PET-MAD ranked its faces and endings, and with D3 chose the arrangement, and but for magnetic metals and some other magnets set the film's thinning and inner displacements and each slab's far face, which DFT holds as they are. r²SCAN+rVV10 in our DFT code (PAW, 480 eV, dipole correction) relaxed up to 6 Å on each side of the interface, and the same atoms of each slab alone, for up to three pairs of endings. The values are those of the pair with the highest work of separation less the cost of its two cuts, which is the potential's less what the bare slabs gain in DFT. Band edges are those of the unstrained bulk crystals in HSE06, plus any spin–orbit shift from r²SCAN in VASP, lined up by the atoms' potentials in each slab's middle, and followed to the interface along any field there.", "check_against_measurements": {"summary": "The valence offsets were compared with published measurements on 103 pairs, whatever face was measured, and the conduction offsets on 40, many of them derived from measured gaps. They were 0.91 and 0.93 eV off (root mean square). Half of the valence offsets were within 0.38 eV, but 19 missed by over 1 eV, and the worst by 3.9 eV. Sorted afterwards, those with a face that is said to be made neutral by a partly filled plane, or with a warning of a field, did no better than predicting no change, and those with a gap of over 6 eV were about 1.2 eV off. The work and the dipole are unchecked. About a fifth of the library was added after this comparison: most of its magnets, ordered alloys and semimetals, every crystal of over 24 atoms, and those with Pr, Nd or a noble gas.", "properties": {"valence offset": {"bar": "missed, with a mean error in a change of 0.92 eV, against a bar of 0.35 and 1.76 for predicting no change", "least_change_taken_as_resolved": "0.95 eV"}, "conduction offset": {"bar": "missed, with a mean error in a change of 0.70 eV, against a bar of 0.35 and 1.42 for predicting no change", "least_change_taken_as_resolved": "0.95 eV"}}}, "warnings": ["The 4f electrons of Nd are held in the core, as for a trivalent atom, by pslibrary's PAW files with an added f projector that was set by agreement with VASP.", "In real NdOBr, 4f levels can lie inside this gap, which may then be narrower by half an eV or more, and neither code has them.", "Nothing tests how far the two crystals would react in time, or whether this interface could be grown. Other faces, endings or oxygen contents can give very different values."], "caution": "Some of these results are doubtful; see the notes after them.", "substrate": {"formula": "FeP2", "space_group": "Pnnm", "lattice_lengths_A": [4.918, 5.621, 2.711], "face": "(101)", "cells_in_the_ending": 1, "outer_planes_before_relaxing": "P₂, Fe₂ at 0.4 Å, P₂ at 0.8 Å, P₂ at 2.4 Å", "on_the_relaxed_bare_face": "each element's outermost atom lies at a depth of 0.0 Å for P and 0.3 Å for Fe", "hse06_gap_eV": 1.61, "r2scan_rvv10_gap_without_spin_orbit_coupling_eV": 0.68, "spin_orbit_coupling_included": false, "bare_ionisation_energy_eV": 5.75, "bare_electron_affinity_eV": 4.14}, "film": {"formula": "NdOBr", "space_group": "P4/nmm", "lattice_lengths_A": [4.047, 4.047, 7.501], "face": "(001)", "cells_in_the_ending": 1, "outer_planes_before_relaxing": "Br, Nd at 1.5 Å, O₂ at 2.7 Å", "on_the_relaxed_bare_face": "each element's outermost atom lies at a depth of 0.0 Å for Br, 1.6 Å for Nd and 2.8 Å for O", "note": "The lattice lengths are the unstrained crystal's, and the bare levels the strained film's.", "hse06_gap_eV": 5.5, "r2scan_rvv10_gap_without_spin_orbit_coupling_eV": 4.92, "spin_orbit_coupling_included": true, "bare_ionisation_energy_eV": 7.62, "bare_electron_affinity_eV": 2.12}, "fit": "2 cells of NdOBr(001) on 1 of FeP₂(101), with [1-10] along [10-1], in 31.6 Å² and 96 atoms; the film is strained by −1.8% and −1.9% in the plane and +3.5% along its normal", "values": {"valence_offset_eV": -2.36, "conduction_offset_eV": 1.52, "work_of_separation_J_per_m2": 0.34, "shortest_distance_across_A": 3.06, "interface_dipole_eV": -0.49, "alignment": "straddling (type I), with the lower conduction edge in FeP₂ and the higher valence edge in FeP₂"}, "standard_errors": {}, "definitions": {"valence_offset_eV": "The film's valence edge less the substrate's.", "conduction_offset_eV": "The film's conduction edge less the substrate's.", "work_of_separation_J_per_m2": "The energy to part the interface into two relaxed slabs, with the film still strained.", "shortest_distance_across_A": "The shortest distance between an atom of the substrate and one of the film.", "interface_dipole_eV": "How far joining raises the film's levels against the substrate's, from where a common vacuum level puts them."}, "search": ["the learned potential PET-MAD, with D3's dispersion, relaxed 32 placings, and has a work of separation of 0.51 J/m² for this one", "FeP₂ ends, before relaxing and in one cell of its face, in P₂, Fe₂ at 0.4 Å, P₂ at 0.8 Å, P₂ at 2.4 Å", "NdOBr ends, before relaxing and in one cell of its face, in Br, Nd at 1.5 Å, O₂ at 2.7 Å", "the potential has no spin, and was given La in place of Nd"], "other_endings": [], "bonding": "shortest distance across 3.06 Å (Br–Fe, the film's atom first); contacts within 1.17 times their covalent radii and 0.7 Å of both atoms' shortest: none", "structure": {"cell_A": [[5.616, 0.0, 0.0], [0.0, 5.621, 0.0], [0.0, 0.0, 60.48]], "symbols": "P P Fe Fe P P P P Fe Fe P P P P Fe Fe P P P P Fe Fe P P P P Fe Fe P P P P Fe Fe P P P P Fe Fe P P P P Fe Fe P P P P Fe Fe P P P P Fe Fe P P Br Nd O O Nd Br Br Nd O O Nd Br Br Nd O O Nd Br Br Nd O O Nd Br Br Nd O O Nd Br Br Nd O O Nd Br", "substrate_atoms": 60, "positions_from_the_learned_potential_A": [[5.4, 3.59, 7.45], [2.59, 4.85, 7.45], [0.58, 5.57, 7.79], [3.39, 2.87, 7.79], [1.34, 2.06, 7.93], [4.14, 0.76, 7.93], [4.11, 3.54, 9.69], [1.31, 4.9, 9.68], [4.84, 0.01, 10.1], [2.03, 2.8, 10.09], [5.6, 2.06, 10.47], [2.79, 0.75, 10.47], [2.81, 3.55, 12.03], [5.62, 4.89, 12.03], [3.54, 0.0, 12.44], [0.74, 2.81, 12.44], [4.28, 2.08, 12.84], [1.47, 0.73, 12.84], [1.5, 3.55, 14.41], [4.31, 4.89, 14.41], [2.24, 0.0, 14.81], [5.04, 2.81, 14.81], [2.97, 2.08, 15.22], [0.16, 0.73, 15.22], [0.19, 3.55, 16.78], [3.0, 4.89, 16.78], [0.93, 0.0, 17.19], [3.73, 2.81, 17.19], [1.66, 2.08, 17.59], [4.47, 0.73, 17.59], [4.5, 3.55, 19.15], [1.69, 4.89, 19.15], [5.23, 0.0, 19.56], [2.43, 2.81, 19.56], [0.35, 2.08, 19.97], [3.16, 0.73, 19.97], [3.19, 3.55, 21.53], [0.38, 4.89, 21.53], [3.93, 0.0, 21.93], [1.12, 2.81, 21.93], [4.66, 2.08, 22.34], [1.85, 0.73, 22.34], [1.88, 3.55, 23.9], [4.69, 4.89, 23.9], [2.62, 0.0, 24.31], [5.42, 2.81, 24.31], [3.36, 2.08, 24.7], [0.56, 0.73, 24.7], [0.58, 3.56, 26.25], [3.39, 4.87, 26.26], [1.33, 5.61, 26.66], [4.14, 2.82, 26.66], [2.07, 2.1, 27.06], [4.88, 0.71, 27.06], [4.93, 3.57, 28.68], [2.13, 4.85, 28.68], [0.09, 0.03, 29.0], [2.89, 2.77, 29.0], [0.84, 2.06, 29.17], [3.65, 0.74, 29.17], [3.22, 0.0, 53.03], [0.41, 0.0, 51.38], [4.62, 1.41, 50.11], [4.63, 4.22, 50.11], [3.22, 0.0, 48.84], [0.41, 5.62, 47.26], [3.22, 5.62, 45.04], [0.41, 0.0, 43.48], [4.62, 1.4, 42.27], [4.62, 4.22, 42.27], [3.22, 5.62, 41.05], [0.41, 5.62, 39.5], [3.22, 5.62, 37.27], [0.41, 5.62, 35.74], [4.62, 1.41, 34.44], [4.62, 4.22, 34.45], [3.22, 0.01, 33.21], [0.4, 5.5, 31.56], [0.41, 2.81, 53.03], [3.22, 2.81, 51.38], [1.82, 4.22, 50.11], [1.82, 1.41, 50.11], [0.41, 2.81, 48.84], [3.22, 2.81, 47.26], [0.41, 2.81, 45.04], [3.22, 2.81, 43.48], [1.81, 4.22, 42.27], [1.81, 1.41, 42.27], [0.41, 2.81, 41.05], [3.22, 2.81, 39.5], [0.41, 2.81, 37.27], [3.22, 2.82, 35.74], [1.81, 4.22, 34.44], [1.81, 1.41, 34.44], [0.41, 2.81, 33.21], [3.2, 2.93, 31.56]], "relaxed_positions_A": [[5.4, 3.59, 7.45], [2.59, 4.85, 7.45], [0.58, 5.57, 7.79], [3.39, 2.87, 7.79], [1.34, 2.06, 7.93], [4.14, 0.76, 7.93], [4.11, 3.54, 9.69], [1.31, 4.9, 9.68], [4.84, 0.01, 10.1], [2.03, 2.8, 10.09], [5.6, 2.06, 10.47], [2.79, 0.75, 10.47], [2.81, 3.55, 12.03], [5.62, 4.89, 12.03], [3.54, 0.0, 12.44], [0.74, 2.81, 12.44], [4.28, 2.08, 12.84], [1.47, 0.73, 12.84], [1.5, 3.55, 14.41], [4.31, 4.89, 14.41], [2.24, 0.0, 14.81], [5.04, 2.81, 14.81], [2.97, 2.08, 15.22], [0.16, 0.73, 15.22], [0.19, 3.55, 16.78], [3.0, 4.89, 16.78], [0.93, 0.0, 17.19], [3.73, 2.81, 17.19], [1.66, 2.08, 17.59], [4.47, 0.73, 17.59], [4.5, 3.55, 19.15], [1.69, 4.89, 19.15], [5.23, 0.0, 19.56], [2.43, 2.81, 19.56], [0.35, 2.08, 19.97], [3.16, 0.73, 19.97], [3.19, 3.55, 21.53], [0.38, 4.89, 21.53], [3.93, 0.0, 21.93], [1.12, 2.81, 21.93], [4.66, 2.08, 22.34], [1.85, 0.73, 22.34], [1.88, 3.55, 23.9], [4.69, 4.89, 23.9], [2.62, 0.0, 24.31], [5.42, 2.81, 24.31], [3.36, 2.08, 24.71], [0.55, 0.73, 24.72], [0.57, 3.55, 26.27], [3.37, 4.88, 26.28], [1.32, 5.61, 26.68], [4.12, 2.82, 26.69], [2.05, 2.07, 27.08], [4.84, 0.74, 27.07], [4.84, 3.57, 28.72], [2.02, 4.87, 28.78], [-0.04, 0.06, 28.97], [2.78, 2.76, 29.04], [0.75, 2.03, 29.26], [3.56, 0.72, 29.39], [3.47, 0.14, 53.43], [0.66, 0.14, 51.77], [4.87, 1.55, 50.5], [4.87, 4.36, 50.5], [3.46, 0.14, 49.23], [0.66, 5.76, 47.66], [3.46, 5.76, 45.43], [0.66, 0.14, 43.88], [4.87, 1.54, 42.66], [4.87, 4.36, 42.66], [3.46, 5.76, 41.45], [0.66, 5.76, 39.89], [3.46, 5.76, 37.67], [0.65, 5.77, 36.1], [4.85, 1.55, 34.89], [4.85, 4.35, 34.9], [3.45, 0.14, 33.68], [0.66, 5.71, 32.15], [0.66, 2.95, 53.43], [3.47, 2.95, 51.77], [2.06, 4.36, 50.5], [2.07, 1.55, 50.5], [0.66, 2.95, 49.23], [3.47, 2.95, 47.66], [0.66, 2.95, 45.43], [3.46, 2.95, 43.88], [2.06, 4.36, 42.66], [2.06, 1.55, 42.66], [0.66, 2.95, 41.45], [3.47, 2.95, 39.89], [0.66, 2.95, 37.67], [3.46, 2.95, 36.12], [2.06, 4.36, 34.91], [2.05, 1.55, 34.9], [0.65, 2.96, 33.7], [3.4, 3.02, 32.03]], "largest_force_eV_per_A": 0.077}, "notes_on_the_results": {"warnings": ["The slab of FeP₂ carries a field, by which its levels are put 0.13 eV lower at the interface than in its middle. The values are less sure for that.", "Alone, the slab of FeP₂ has states deep in its gap, as a face that isn't fully reconstructed does. Its bare levels, the dipole and the work may therefore be far from a real surface's, and so may the line-up where the crystals hardly bond.", "The joined cell has next to no gap in r²SCAN, so the offsets depend on how the states there are filled."]}, "run_times": ["structure search with the learned potential PET-MAD and D3 (96 atoms): 162 s on 16 vCPUs (AMD EPYC).", "r²SCAN+rVV10 potentials and edges of a bulk crystal in our DFT code, 2 runs (6 atoms): 7 to 9 s each on 16 vCPUs (AMD EPYC).", "HSE06 band edges of a bulk crystal in our DFT code (6 atoms): 6 s on 16 vCPUs (AMD EPYC).", "HSE06 band edges of a bulk crystal in our DFT code (6 atoms): 27 s on 16 vCPUs (AMD EPYC).", "r²SCAN+rVV10 relaxation of a slab in our DFT code, 3 runs (36 to 96 atoms): 56 to 1,275 s each on 16 vCPUs (AMD EPYC, Intel Xeon).", "r²SCAN+rVV10 single point of a slab in our DFT code, 3 runs (36 to 96 atoms): 20 to 141 s each on 16 vCPUs (AMD EPYC, Intel Xeon)."]}